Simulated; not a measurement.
{"series": "Pairs of Mg on a site of Si with a defect on a site of Si in 4H-SiC, at the charge -1", "what_changes": "the partner", "about": "These values are gathered from the members' own records, and the series may have further members that aren't given here. A pair of members is compared in the methods that have both. The methods disagree on it if two put it in opposite orders, each by more than any stated margin, and it's otherwise too close to tell if one is within that margin. Signs are counted likewise. A percentage is null where the mean size is within the margin. Agreement between methods doesn't show that they're right.", "quantities": [{"quantity": "the relaxation volume with the Fermi level tied to the valence band's edge, in Å³", "methods_and_checks": ["Plane-wave PAW DFT, from supercells' stresses, with each method on its own lattice. Against measurements, and as a share of their mean size, HSE06 missed the volumes of 12 dopants in Si, Ge, GaAs and diamond by 20% on average, the pressure shifts of 16 levels in Si, Ge, GaAs and InP by 19%, and the traceless dipoles of 6 defects in Si and diamond by 26%, with every clear sign right. Most of those levels' shifts are largely the band's own. No other host was checked, and so no oxide or nitride."], "members": [{"member": "Al on a site of Si", "HSE06": 11.3, "DD-r²SCAN": 11.3, "r²SCAN": 11.1}, {"member": "As on a site of Si", "HSE06": 9.5, "DD-r²SCAN": 9.5, "r²SCAN": 9.6}, {"member": "B on a site of Si", "HSE06": 0.9, "DD-r²SCAN": 1.1, "r²SCAN": 0.9}, {"member": "Be on a site of Si", "HSE06": 5.6, "DD-r²SCAN": 6.6, "r²SCAN": 5.8, "HSEsol": 5.1}, {"member": "C on a site of Si", "HSE06": -2.5, "DD-r²SCAN": -2.2, "r²SCAN": -2.3}, {"member": "Ga on a site of Si", "HSE06": 12.0, "DD-r²SCAN": 11.9, "r²SCAN": 11.6}, {"member": "Mg on a site of Si", "HSE06": 15.2, "DD-r²SCAN": 15.2, "r²SCAN": 15.0}, {"member": "P on a site of Si", "HSE06": 4.9, "DD-r²SCAN": 4.9, "r²SCAN": 4.9}, {"member": "Sc on a site of Si", "HSE06": 16.7, "DD-r²SCAN": 16.7, "r²SCAN": 16.5}, {"member": "Ti on a site of Si", "HSE06": 12.9, "DD-r²SCAN": 13.0, "r²SCAN": 12.9}, {"member": "vanadium on a site of Si", "HSE06": 9.5, "DD-r²SCAN": 9.6, "r²SCAN": 9.7}], "agreement": {"margin": 0.7, "all methods": {"on_each_member's_sign": {"agree": 11, "disagree": 0}, "on_each_pair's_order": {"agree": 52, "disagree": 0, "too_close_to_tell": 3}}, "DD-r²SCAN against HSE06": {"on_each_member's_sign": {"agree": 11, "disagree": 0}, "on_each_pair's_order": {"agree": 52, "disagree": 0, "too_close_to_tell": 3}, "mean_difference": 0.145, "mean_absolute_difference_as_percent_of_the_mean_size": 1.8, "mean_absolute_difference_in_changes_between_members_as_percent_of_their_mean_size": 4.0}, "r²SCAN against HSE06": {"on_each_member's_sign": {"agree": 11, "disagree": 0}, "on_each_pair's_order": {"agree": 52, "disagree": 0, "too_close_to_tell": 3}, "mean_difference": -0.0273, "mean_absolute_difference_as_percent_of_the_mean_size": 1.7, "mean_absolute_difference_in_changes_between_members_as_percent_of_their_mean_size": 3.3}}}]}